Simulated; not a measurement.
{"series": "Thermal ALD on D0₂₃-ZrAl₃(110) from ZrF4", "what_changes": "the co-reactant", "about": "These values are gathered from the members' own records, and the series may have further members that aren't given here. A pair of members is compared in the methods that have both. The methods disagree on it if two put it in opposite orders, each by more than any stated margin, and it's otherwise too close to tell if one is within that margin. Signs are counted likewise. A percentage is null where the mean size is within the margin. Agreement between methods doesn't show that they're right.", "quantities": [{"quantity": "the lowest temperature at which the film grows, limited or not, in K", "methods_and_checks": ["Our own mean-field simulations of thermal ALD on one face of the film, every 25 °C from 50 to 650 °C, with rate constants from plane-wave DFT: rev-vdW-DF2's structures and vibrations, and each functional's single points. Doses are 10 Pa of the precursor for 2 s and 100 Pa of each co-reactant for 10 s. optB88-vdW is close kin to rev-vdW-DF2, and RPBE has no dispersion, which can give a molecule a false barrier to landing. The model has only the film's own surface and buries free carbon only where a quantity says so, so it can miss the decomposition that ends a real window. It assumes that by-products never return, so that an uphill cycle can run, that a dose of Si or B limits itself, and that just one layer of a compound film can react in a cycle, and mixes freely. It also assumes that H and a co-reactant's own species don't crowd the precursor's, though in DFT's layers they do. Many windows rest on that, so a note gives rev-vdW-DF2's value with shared crowding where it differs. Each cycle has its own list of steps, whose choice can change a carbon-bearing precursor's growth hundreds of times, and decide whether there is any. A full layer can jam, since a step's products need their whole size in it, which can give a false lack of growth. Growth can be very sensitive to those sizes: making one residue 7% smaller cut one cycle's a hundredfold, and giving fragments that differ only in H their own sizes, in place of one, moved some onsets by over 200 K, in several functionals alike. Growth counts as the film's where it's near its composition, the precursor doesn't go on depositing with its residues, and no one foreign solid stays favoured, with over one atom a nm² of its foreign elements on the face, through all the doses (in unlimited growth, the precursor's) of the last cycle, or of most of the last ones where they swing. One usually is after some dose, so a real film may be impure. Growth doesn't count as self-limited where a longer dose of the precursor, or of a co-reactant with Al or Zn, was found to raise the deposit steeply, to several layers. All four functionals put every checked deposition from a halide, a carbonyl or RuO4 too far uphill, by about half of its enthalpy's mean size, so a lack of growth, or etching, may be false even where they agree. This model missed our pass mark against published processes (70% of each outcome right, and temperatures within 50 K, better than guessing their median and 75% in order). So did an earlier version, whose cases guided its changes. It ran at its own doses, on flat faces, and is fitted to no case, but wasn't built blind to any. Growth counted, self-limited or not, at any temperature that the paper tried, unless one foreign solid stayed favoured. The figures are rev-vdW-DF2's. Its new cases are too few for a pass. Of 6 processes that grew the metal, it grew it in 3, but all of those are just old cases with one more dose. In 6 that grew an oxide or a nitride, it grew no metal, but nothing else either. For 7 precursors, its temperatures of decomposition were a mean 219 K from the published ones (42% of the absolute temperature; +162 K with its sign), or 120 K (23%; +40 K) if their carbon can become graphite, against 85 K for guessing their median. Many of the published ones are only upper bounds, and one is disputed. On the old cases, which are no test of the changes, it grew the metal in 19 of the 24 that did (RPBE in 4, and rev-vdW-DF2 in 2 if every adsorbate crowds every other), and wrongly in 3 of the 11 that didn't. It was off by 78 K (16%; +58 K) in 18 lowest reported temperatures of growth, against 47 K for guessing, and by 267 K (50%; +255 K) in 8 of decomposition, or 126 K (24%; +37 K) with graphite, against 86 K. Temperatures outside 50 to 650 °C count as those ends, and without graphite 9 of the 15 precursors didn't decompose below 650 °C. Most of the processes that grew the metal burn the ligands of Ru, Rh or Ir, and none confirms the model's growth from a chloride, or of a silicide or an aluminide. The model also missed our pass mark on published processes for Co, Cu, Ni, Pt, W and four nitrides, with no silicide or aluminide among them. They were listed beforehand, but the model was then changed after runs on closely related cycles, and a few weren't calculated. In rev-vdW-DF2 it grew the metal in 13 of 15 that did (7 if every adsorbate crowds every other, and 4 in RPBE), though two of those were only a Cu precursor's own decomposition. The count stayed at 13 until more of nitrogen's steps were added, which made it 14, but that came after these results had been seen, so the gain is no test. It grew the metal in just 2 of 12 more that had been set aside as poorer tests. It grew a conducting nitride in 2 of 10 that did, and only from 450 °C. Of 28 that gave an oxide, another nitride or nothing, it wrongly grew the conductor in 11 (4 with that crowding), and nothing in 14. With O₂ or O₃ as the only co-reactant, all 12 processes of Co, Cu, Ni and W really gave oxides, but it gave the metal in 7. It was off by a mean 122 K (23% of the absolute temperature; +89 K with its sign) in 11 lowest reported temperatures of growth, most of all on the nitrides, against 79 K for guessing their median. In 11 temperatures of decomposition, many only bounds and none on Cu or Ni, it was off by 264 K (51%; +264 K), or 135 K (26%; +84 K) with graphite, against 66 K. Those figures count as 650 °C the 2 that didn't grow below that, and the 7 that didn't decompose (1 with graphite)."], "members": [{"member": "Al(C2H5)3", "note": "None up to 923 K in rev-vdW-DF2, r²SCAN+rVV10 and optB88-vdW. The cycles already deposit from 598 K in r²SCAN+rVV10 (solid C), 523 K in optB88-vdW (solid C) and 548 K in RPBE (solid C), and only the favouring of that solid keeps this from counting. How much of it would form wasn't calculated. AlF or AlF3 or ZrF3 leaves as fast as its vapour pressure in the model allows at 275 to 375 °C in rev-vdW-DF2; 425 to 600 °C in r²SCAN+rVV10; 275 to 375 and 450 to 475 °C in optB88-vdW. That rate is an upper bound, and the pressure can be several powers of ten off, so any etching, onset or end of growth there is unsure. In rev-vdW-DF2 ZrF4's dose is over 10,000 times its vapour pressure at 50 to 225 °C, so it would probably just condense there. The model doesn't let it, so any growth there may be false. In rev-vdW-DF2 at 375 to 400 °C a dose converts or removes nearly all of the main solid in the one layer within reach, so with a deeper reach it might go on.", "RPBE": 573.0}, {"member": "Al(CH3)2Cl and then H2", "note": "None up to 923 K in r²SCAN+rVV10 and optB88-vdW. With shared crowding, none. The cycles already deposit from 648 K in rev-vdW-DF2 (solid ZrC) and 598 K in r²SCAN+rVV10 (solid C), and only the favouring of that solid keeps this from counting. How much of it would form wasn't calculated. No calculated solid limits how fast AlHCl2 can leave, so that volatility is assumed. AlF or AlF3 or ZrF3 leaves as fast as its vapour pressure in the model allows at 400 °C in rev-vdW-DF2; 425 to 600 °C in r²SCAN+rVV10; 450 to 475 °C in optB88-vdW. That rate is an upper bound, and the pressure can be several powers of ten off, so any etching, onset or end of growth there is unsure. In rev-vdW-DF2 ZrF4's dose is over 10,000 times its vapour pressure at 50 to 225 °C, so it would probably just condense there. The model doesn't let it, so any growth there may be false. Up to 400 °C the film is etched as ZrCl4 in only some functionals (275 to 400 °C in optB88-vdW; 275 to 325 °C in RPBE), so that may be their error. Whether the film grows up to 400 °C in rev-vdW-DF2 is reversed if a metal atom can join or leave the film with one halogen, as at a kink. In rev-vdW-DF2 at 400 °C a dose converts or removes nearly all of the main solid in the one layer within reach, so with a deeper reach it might go on.", "rev-vdW-DF2": 723.0, "RPBE": 648.0}, {"member": "Al(CH3)3", "note": "None up to 923 K in rev-vdW-DF2, r²SCAN+rVV10 and optB88-vdW. The cycles already deposit from 573 K in rev-vdW-DF2 (solid C) and 548 K in optB88-vdW (solid C), and only the favouring of that solid keeps this from counting. How much of it would form wasn't calculated. AlF or AlF3 or ZrF3 leaves as fast as its vapour pressure in the model allows at 275 to 375 °C in rev-vdW-DF2; 425 to 600 °C in r²SCAN+rVV10; 275 to 350 and 450 to 475 °C in optB88-vdW. That rate is an upper bound, and the pressure can be several powers of ten off, so any etching, onset or end of growth there is unsure. In rev-vdW-DF2 ZrF4's dose is over 10,000 times its vapour pressure at 50 to 225 °C, so it would probably just condense there. The model doesn't let it, so any growth there may be false. In rev-vdW-DF2 at 350 to 400 °C a dose converts or removes nearly all of the main solid in the one layer within reach, so with a deeper reach it might go on.", "RPBE": 573.0}, {"member": "Al(CH3)3 and then H2", "note": "None up to 923 K in r²SCAN+rVV10 and optB88-vdW. The cycles already deposit from 598 K in rev-vdW-DF2 (solid C), 598 K in r²SCAN+rVV10 (solid C) and 673 K in optB88-vdW (solid ZrC), and only the favouring of that solid keeps this from counting. How much of it would form wasn't calculated. AlF or AlF3 or ZrF3 leaves as fast as its vapour pressure in the model allows at 300 to 325 and 400 °C in rev-vdW-DF2; 425 to 600 °C in r²SCAN+rVV10; 450 to 475 °C in optB88-vdW. That rate is an upper bound, and the pressure can be several powers of ten off, so any etching, onset or end of growth there is unsure. In rev-vdW-DF2 ZrF4's dose is over 10,000 times its vapour pressure at 50 to 225 °C, so it would probably just condense there. The model doesn't let it, so any growth there may be false.", "rev-vdW-DF2": 723.0, "RPBE": 623.0}, {"member": "Al(CH3CH(CH2)CH3)3", "note": "None up to 923 K in rev-vdW-DF2, r²SCAN+rVV10, optB88-vdW and RPBE. AlF or AlF3 or ZrF3 leaves as fast as its vapour pressure in the model allows at 275 to 425 °C in rev-vdW-DF2; 425 to 600 °C in r²SCAN+rVV10; 275 to 375 and 450 to 475 °C in optB88-vdW. That rate is an upper bound, and the pressure can be several powers of ten off, so any etching, onset or end of growth there is unsure. In rev-vdW-DF2 ZrF4's dose is over 10,000 times its vapour pressure at 50 to 225 °C, so it would probably just condense there. The model doesn't let it, so any growth there may be false. In rev-vdW-DF2 at 375 to 400 °C a dose converts or removes nearly all of the main solid in the one layer within reach, so with a deeper reach it might go on."}, {"member": "Al(N(CH3)2)3 and then H2", "note": "None up to 923 K in rev-vdW-DF2, r²SCAN+rVV10 and optB88-vdW. In rev-vdW-DF2 and r²SCAN+rVV10 it may lie at a temperature above 673 K whose equations couldn't be integrated. With shared crowding, 873 K. The cycles already deposit from 523 K in r²SCAN+rVV10 (solid ZrC) and 623 K in optB88-vdW (solid AlN), and only the favouring of that solid keeps this from counting. How much of it would form wasn't calculated. In rev-vdW-DF2 the equations couldn't be integrated at some temperatures up to 400 °C, which count as giving no growth. AlF or AlF3 or ZrF3 leaves as fast as its vapour pressure in the model allows at 275 to 350 °C in rev-vdW-DF2; 425 °C in r²SCAN+rVV10; 350 and 450 to 475 °C in optB88-vdW. That rate is an upper bound, and the pressure can be several powers of ten off, so any etching, onset or end of growth there is unsure. In rev-vdW-DF2 ZrF4's dose is over 10,000 times its vapour pressure at 50 to 225 °C, so it would probably just condense there. The model doesn't let it, so any growth there may be false. At 325 °C in r²SCAN+rVV10 the cycles don't settle, but swing, and their mean is given. Such swings need the model's uniform layer, and may not be real. Near or below the simulated amounts of N*, DFT's layers rebuild the face or react, so their saturation is unsure, and a real face may go on reacting.", "RPBE": 573.0}, {"member": "AlCl3 and then H2", "note": "None up to 923 K in rev-vdW-DF2, r²SCAN+rVV10, optB88-vdW and RPBE. AlF or AlF3 or ZrF3 leaves as fast as its vapour pressure in the model allows at 400 °C in rev-vdW-DF2; 450 to 575 °C in r²SCAN+rVV10; 450 to 475 °C in optB88-vdW. That rate is an upper bound, and the pressure can be several powers of ten off, so any etching, onset or end of growth there is unsure. In rev-vdW-DF2 ZrF4's dose is over 10,000 times its vapour pressure at 50 to 225 °C, so it would probably just condense there. The model doesn't let it, so any growth there may be false. In rev-vdW-DF2 at 325 to 400 °C a dose converts or removes nearly all of the main solid in the one layer within reach, so with a deeper reach it might go on."}, {"member": "AlH3(N(CH3)3)", "note": "None up to 923 K in rev-vdW-DF2, r²SCAN+rVV10, optB88-vdW and RPBE. No calculated solid limits how fast AlH3 and AlH2F can leave, so that volatility is assumed. AlF or AlF3 or ZrF3 leaves as fast as its vapour pressure in the model allows at 275 to 425 °C in rev-vdW-DF2; 425 to 600 °C in r²SCAN+rVV10; 275 to 375 and 450 to 475 °C in optB88-vdW. That rate is an upper bound, and the pressure can be several powers of ten off, so any etching, onset or end of growth there is unsure. In rev-vdW-DF2 ZrF4's dose is over 10,000 times its vapour pressure at 50 to 225 °C, so it would probably just condense there. The model doesn't let it, so any growth there may be false. In rev-vdW-DF2 at 375 to 400 °C a dose converts or removes nearly all of the main solid in the one layer within reach, so with a deeper reach it might go on."}, {"member": "AlI3 and then H2", "note": "None up to 923 K in rev-vdW-DF2, r²SCAN+rVV10, optB88-vdW and RPBE. AlF or AlF3 or AlFI2 or ZrF3 leaves as fast as its vapour pressure in the model allows at 400 °C in rev-vdW-DF2; 175 and 450 to 575 °C in r²SCAN+rVV10; 175 to 200 and 450 to 475 °C in optB88-vdW. That rate is an upper bound, and the pressure can be several powers of ten off, so any etching, onset or end of growth there is unsure. In rev-vdW-DF2 ZrF4's dose is over 10,000 times its vapour pressure at 50 to 225 °C, so it would probably just condense there. The model doesn't let it, so any growth there may be false. In rev-vdW-DF2 at 350 to 400 °C a dose converts or removes nearly all of the main solid in the one layer within reach, so with a deeper reach it might go on. Near or below the simulated amounts of I*, DFT's layers rebuild the face or react, so their saturation is unsure, and a real face may go on reacting."}], "agreement": {"RPBE against rev-vdW-DF2": {"on_each_member's_sign": {"agree": 2, "disagree": 0}, "on_each_pair's_order": {"agree": 0, "disagree": 0, "too_close_to_tell": 1}, "mean_difference": -87.5, "mean_absolute_difference_as_percent_of_the_mean_size": 12.1, "mean_absolute_difference_in_changes_between_members_as_percent_of_their_mean_size": null}}}, {"quantity": "the width of the film's window of self-limited growth up to 400 °C, in K (25 for each temperature in it)", "methods_and_checks": ["Our own mean-field simulations of thermal ALD on one face of the film, every 25 °C from 50 to 650 °C, with rate constants from plane-wave DFT: rev-vdW-DF2's structures and vibrations, and each functional's single points. Doses are 10 Pa of the precursor for 2 s and 100 Pa of each co-reactant for 10 s. optB88-vdW is close kin to rev-vdW-DF2, and RPBE has no dispersion, which can give a molecule a false barrier to landing. The model has only the film's own surface and buries free carbon only where a quantity says so, so it can miss the decomposition that ends a real window. It assumes that by-products never return, so that an uphill cycle can run, that a dose of Si or B limits itself, and that just one layer of a compound film can react in a cycle, and mixes freely. It also assumes that H and a co-reactant's own species don't crowd the precursor's, though in DFT's layers they do. Many windows rest on that, so a note gives rev-vdW-DF2's value with shared crowding where it differs. Each cycle has its own list of steps, whose choice can change a carbon-bearing precursor's growth hundreds of times, and decide whether there is any. A full layer can jam, since a step's products need their whole size in it, which can give a false lack of growth. Growth can be very sensitive to those sizes: making one residue 7% smaller cut one cycle's a hundredfold, and giving fragments that differ only in H their own sizes, in place of one, moved some onsets by over 200 K, in several functionals alike. Growth counts as the film's where it's near its composition, the precursor doesn't go on depositing with its residues, and no one foreign solid stays favoured, with over one atom a nm² of its foreign elements on the face, through all the doses (in unlimited growth, the precursor's) of the last cycle, or of most of the last ones where they swing. One usually is after some dose, so a real film may be impure. Growth doesn't count as self-limited where a longer dose of the precursor, or of a co-reactant with Al or Zn, was found to raise the deposit steeply, to several layers. All four functionals put every checked deposition from a halide, a carbonyl or RuO4 too far uphill, by about half of its enthalpy's mean size, so a lack of growth, or etching, may be false even where they agree. This model missed our pass mark against published processes (70% of each outcome right, and temperatures within 50 K, better than guessing their median and 75% in order). So did an earlier version, whose cases guided its changes. It ran at its own doses, on flat faces, and is fitted to no case, but wasn't built blind to any. Growth counted, self-limited or not, at any temperature that the paper tried, unless one foreign solid stayed favoured. The figures are rev-vdW-DF2's. Its new cases are too few for a pass. Of 6 processes that grew the metal, it grew it in 3, but all of those are just old cases with one more dose. In 6 that grew an oxide or a nitride, it grew no metal, but nothing else either. For 7 precursors, its temperatures of decomposition were a mean 219 K from the published ones (42% of the absolute temperature; +162 K with its sign), or 120 K (23%; +40 K) if their carbon can become graphite, against 85 K for guessing their median. Many of the published ones are only upper bounds, and one is disputed. On the old cases, which are no test of the changes, it grew the metal in 19 of the 24 that did (RPBE in 4, and rev-vdW-DF2 in 2 if every adsorbate crowds every other), and wrongly in 3 of the 11 that didn't. It was off by 78 K (16%; +58 K) in 18 lowest reported temperatures of growth, against 47 K for guessing, and by 267 K (50%; +255 K) in 8 of decomposition, or 126 K (24%; +37 K) with graphite, against 86 K. Temperatures outside 50 to 650 °C count as those ends, and without graphite 9 of the 15 precursors didn't decompose below 650 °C. Most of the processes that grew the metal burn the ligands of Ru, Rh or Ir, and none confirms the model's growth from a chloride, or of a silicide or an aluminide. The model also missed our pass mark on published processes for Co, Cu, Ni, Pt, W and four nitrides, with no silicide or aluminide among them. They were listed beforehand, but the model was then changed after runs on closely related cycles, and a few weren't calculated. In rev-vdW-DF2 it grew the metal in 13 of 15 that did (7 if every adsorbate crowds every other, and 4 in RPBE), though two of those were only a Cu precursor's own decomposition. The count stayed at 13 until more of nitrogen's steps were added, which made it 14, but that came after these results had been seen, so the gain is no test. It grew the metal in just 2 of 12 more that had been set aside as poorer tests. It grew a conducting nitride in 2 of 10 that did, and only from 450 °C. Of 28 that gave an oxide, another nitride or nothing, it wrongly grew the conductor in 11 (4 with that crowding), and nothing in 14. With O₂ or O₃ as the only co-reactant, all 12 processes of Co, Cu, Ni and W really gave oxides, but it gave the metal in 7. It was off by a mean 122 K (23% of the absolute temperature; +89 K with its sign) in 11 lowest reported temperatures of growth, most of all on the nitrides, against 79 K for guessing their median. In 11 temperatures of decomposition, many only bounds and none on Cu or Ni, it was off by 264 K (51%; +264 K), or 135 K (26%; +84 K) with graphite, against 66 K. Those figures count as 650 °C the 2 that didn't grow below that, and the 7 that didn't decompose (1 with graphite)."], "members": [{"member": "Al(C2H5)3", "note": "AlF or AlF3 or ZrF3 leaves as fast as its vapour pressure in the model allows at 275 to 375 °C in rev-vdW-DF2; 425 to 600 °C in r²SCAN+rVV10; 275 to 375 and 450 to 475 °C in optB88-vdW. That rate is an upper bound, and the pressure can be several powers of ten off, so any etching, onset or end of growth there is unsure. In rev-vdW-DF2 ZrF4's dose is over 10,000 times its vapour pressure at 50 to 225 °C, so it would probably just condense there. The model doesn't let it, so any growth there may be false. In rev-vdW-DF2 at 375 to 400 °C a dose converts or removes nearly all of the main solid in the one layer within reach, so with a deeper reach it might go on.", "rev-vdW-DF2": 0.0, "r²SCAN+rVV10": 0.0, "optB88-vdW": 0.0, "RPBE": 0.0}, {"member": "Al(CH3)2Cl and then H2", "note": "No calculated solid limits how fast AlHCl2 can leave, so that volatility is assumed. AlF or AlF3 or ZrF3 leaves as fast as its vapour pressure in the model allows at 400 °C in rev-vdW-DF2; 425 to 600 °C in r²SCAN+rVV10; 450 to 475 °C in optB88-vdW. That rate is an upper bound, and the pressure can be several powers of ten off, so any etching, onset or end of growth there is unsure. In rev-vdW-DF2 ZrF4's dose is over 10,000 times its vapour pressure at 50 to 225 °C, so it would probably just condense there. The model doesn't let it, so any growth there may be false. Up to 400 °C the film is etched as ZrCl4 in only some functionals (275 to 400 °C in optB88-vdW; 275 to 325 °C in RPBE), so that may be their error. Whether the film grows up to 400 °C in rev-vdW-DF2 is reversed if a metal atom can join or leave the film with one halogen, as at a kink. In rev-vdW-DF2 at 400 °C a dose converts or removes nearly all of the main solid in the one layer within reach, so with a deeper reach it might go on.", "rev-vdW-DF2": 0.0, "r²SCAN+rVV10": 0.0, "optB88-vdW": 0.0, "RPBE": 0.0}, {"member": "Al(CH3)3", "note": "AlF or AlF3 or ZrF3 leaves as fast as its vapour pressure in the model allows at 275 to 375 °C in rev-vdW-DF2; 425 to 600 °C in r²SCAN+rVV10; 275 to 350 and 450 to 475 °C in optB88-vdW. That rate is an upper bound, and the pressure can be several powers of ten off, so any etching, onset or end of growth there is unsure. In rev-vdW-DF2 ZrF4's dose is over 10,000 times its vapour pressure at 50 to 225 °C, so it would probably just condense there. The model doesn't let it, so any growth there may be false. In rev-vdW-DF2 at 350 to 400 °C a dose converts or removes nearly all of the main solid in the one layer within reach, so with a deeper reach it might go on.", "rev-vdW-DF2": 0.0, "r²SCAN+rVV10": 0.0, "optB88-vdW": 0.0, "RPBE": 0.0}, {"member": "Al(CH3)3 and then H2", "note": "AlF or AlF3 or ZrF3 leaves as fast as its vapour pressure in the model allows at 300 to 325 and 400 °C in rev-vdW-DF2; 425 to 600 °C in r²SCAN+rVV10; 450 to 475 °C in optB88-vdW. That rate is an upper bound, and the pressure can be several powers of ten off, so any etching, onset or end of growth there is unsure. In rev-vdW-DF2 ZrF4's dose is over 10,000 times its vapour pressure at 50 to 225 °C, so it would probably just condense there. The model doesn't let it, so any growth there may be false.", "rev-vdW-DF2": 0.0, "r²SCAN+rVV10": 0.0, "optB88-vdW": 0.0}, {"member": "Al(CH3CH(CH2)CH3)3", "note": "AlF or AlF3 or ZrF3 leaves as fast as its vapour pressure in the model allows at 275 to 425 °C in rev-vdW-DF2; 425 to 600 °C in r²SCAN+rVV10; 275 to 375 and 450 to 475 °C in optB88-vdW. That rate is an upper bound, and the pressure can be several powers of ten off, so any etching, onset or end of growth there is unsure. In rev-vdW-DF2 ZrF4's dose is over 10,000 times its vapour pressure at 50 to 225 °C, so it would probably just condense there. The model doesn't let it, so any growth there may be false. In rev-vdW-DF2 at 375 to 400 °C a dose converts or removes nearly all of the main solid in the one layer within reach, so with a deeper reach it might go on.", "rev-vdW-DF2": 0.0, "r²SCAN+rVV10": 0.0, "optB88-vdW": 0.0, "RPBE": 0.0}, {"member": "Al(N(CH3)2)3 and then H2", "note": "In rev-vdW-DF2 the equations couldn't be integrated at some temperatures up to 400 °C, which count as giving no growth. AlF or AlF3 or ZrF3 leaves as fast as its vapour pressure in the model allows at 275 to 350 °C in rev-vdW-DF2; 425 °C in r²SCAN+rVV10; 350 and 450 to 475 °C in optB88-vdW. That rate is an upper bound, and the pressure can be several powers of ten off, so any etching, onset or end of growth there is unsure. In rev-vdW-DF2 ZrF4's dose is over 10,000 times its vapour pressure at 50 to 225 °C, so it would probably just condense there. The model doesn't let it, so any growth there may be false. At 325 °C in r²SCAN+rVV10 the cycles don't settle, but swing, and their mean is given. Such swings need the model's uniform layer, and may not be real. Near or below the simulated amounts of N*, DFT's layers rebuild the face or react, so their saturation is unsure, and a real face may go on reacting.", "rev-vdW-DF2": 0.0, "r²SCAN+rVV10": 0.0, "optB88-vdW": 0.0, "RPBE": 0.0}, {"member": "AlCl3 and then H2", "note": "AlF or AlF3 or ZrF3 leaves as fast as its vapour pressure in the model allows at 400 °C in rev-vdW-DF2; 450 to 575 °C in r²SCAN+rVV10; 450 to 475 °C in optB88-vdW. That rate is an upper bound, and the pressure can be several powers of ten off, so any etching, onset or end of growth there is unsure. In rev-vdW-DF2 ZrF4's dose is over 10,000 times its vapour pressure at 50 to 225 °C, so it would probably just condense there. The model doesn't let it, so any growth there may be false. In rev-vdW-DF2 at 325 to 400 °C a dose converts or removes nearly all of the main solid in the one layer within reach, so with a deeper reach it might go on.", "rev-vdW-DF2": 0.0, "r²SCAN+rVV10": 0.0, "optB88-vdW": 0.0, "RPBE": 0.0}, {"member": "AlH3(N(CH3)3)", "note": "No calculated solid limits how fast AlH3 and AlH2F can leave, so that volatility is assumed. AlF or AlF3 or ZrF3 leaves as fast as its vapour pressure in the model allows at 275 to 425 °C in rev-vdW-DF2; 425 to 600 °C in r²SCAN+rVV10; 275 to 375 and 450 to 475 °C in optB88-vdW. That rate is an upper bound, and the pressure can be several powers of ten off, so any etching, onset or end of growth there is unsure. In rev-vdW-DF2 ZrF4's dose is over 10,000 times its vapour pressure at 50 to 225 °C, so it would probably just condense there. The model doesn't let it, so any growth there may be false. In rev-vdW-DF2 at 375 to 400 °C a dose converts or removes nearly all of the main solid in the one layer within reach, so with a deeper reach it might go on.", "rev-vdW-DF2": 0.0, "r²SCAN+rVV10": 0.0, "optB88-vdW": 0.0, "RPBE": 0.0}, {"member": "AlI3 and then H2", "note": "AlF or AlF3 or AlFI2 or ZrF3 leaves as fast as its vapour pressure in the model allows at 400 °C in rev-vdW-DF2; 175 and 450 to 575 °C in r²SCAN+rVV10; 175 to 200 and 450 to 475 °C in optB88-vdW. That rate is an upper bound, and the pressure can be several powers of ten off, so any etching, onset or end of growth there is unsure. In rev-vdW-DF2 ZrF4's dose is over 10,000 times its vapour pressure at 50 to 225 °C, so it would probably just condense there. The model doesn't let it, so any growth there may be false. In rev-vdW-DF2 at 350 to 400 °C a dose converts or removes nearly all of the main solid in the one layer within reach, so with a deeper reach it might go on. Near or below the simulated amounts of I*, DFT's layers rebuild the face or react, so their saturation is unsure, and a real face may go on reacting.", "rev-vdW-DF2": 0.0, "r²SCAN+rVV10": 0.0, "optB88-vdW": 0.0, "RPBE": 0.0}]}]}